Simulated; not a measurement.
{"title": "N dissolved in NbSi₂, between its sites and at its vacancies", "series": ["Light impurities in NbSi₂, at Nb vacancies", "Light impurities in NbSi₂, at Si vacancies", "Light impurities in NbSi₂, between the sites", "N in silicides, at vacancies", "N in silicides, between the sites"], "method": "Plane-wave PAW DFT in VASP 6.6.1, in a neutral periodic cell of the ideal crystal, of fixed size, with no spin–orbit coupling. The supercells have no spin, though PBEsol tested the guest's main structures for a moment. The learned potentials PET-OMat-S 1.0 and PET-MAD-S 1.6 proposed structures and shaped the optimiser's steps, and give none of the values. r²SCAN relaxed them with quicker settings: a coarse 2×2×2 k-mesh, a smearing of 0.2 eV, a cutoff of 400 eV, and softer PAW datasets, some with fewer semicore shells. Those also gave the guest's force constants, by central differences with the host held still. Its final energies are single points at 500 eV, with the recommended or harder datasets, on a 5×4×4 mesh in the coarse mesh's density (Harris's energy), extrapolated from a smearing of 0.1 eV to none. For those each structure was given any symmetry that it had within 0.1 Å, and stretched to those datasets' lattice, which was relaxed at 800 eV. r²SCAN+rVV10, PBEsol and RPBE gave single points at those structures on the coarse mesh, stretched to each one's own lattice (for r²SCAN+rVV10 only to first order, by the pressure), and take r²SCAN's correction for the mesh and its force constants. Each relaxed its own gases and elements.", "search": "Each potential relaxed the guest from starts all over the crystal and within 2.8 Å of each vacancy, and shook the lowest forms. Forms with a neighbour of another element in the vacancy, and the guest at that neighbour's site, were also sought. r²SCAN screened the unlike low ones by single points, and relaxed the likeliest. A lower form can be missed, and the guest meets no other defect or guest. Twenty random cases were searched again, harder and from another seed but with the same potentials. They gave no lower interstitial, and one trap that was 0.04 eV lower. ", "definitions": "A solution energy is that of putting one guest atom in the crystal, in the lowest form found, and is positive where that costs energy. It's static unless it has the zero-point energies, of the guest and the gas alone. At a vacancy the guest may take the empty site or lie beside it, and the removed atom joins its own pure element (body-centred cubic Nb; diamond-cubic Si), so those energies are lower in a crystal that is poor in that element, and the sites are not for one equilibrium. A binding energy is that gained when an interstitial guest meets a vacancy that is already there. A solubility is the guests per host atom in equilibrium with 1 bar of each named gas, for an ideal gas and guests that don't meet. Above about −2 it only says how far the guest's activity must fall for the solution to be dilute, and any compound that the guest forms with the host would cap it. Values at a temperature count the guest's own harmonic vibrations and its equivalent places, but not the host's vibrations, expansion, melting or changes of phase, which can be worth a decade or two. A relaxation volume is the defect's swelling of the crystal at a fixed shape: the rise in the cell's pressure times its volume, over the bulk modulus for an even scaling of the perfect crystal. A free crystal's can differ much where the crystal is anisotropic or its atoms shift under pressure, and a small one even in sign. The strain energy is roughly what the even swelling would release, and hasn't been taken off.", "known_errors": "We found no sound measurement for this sort of guest and host, so these values are unchecked. In tests, a still finer mesh moved solution and binding energies by up to 0.07 eV (6%) in eight cases, harder datasets at 600 eV by up to 0.04 eV (1%) in six, and a self-consistent density moved five solution energies by up to 0.03 eV (1%). Seventeen metals' vacancies were within 3% of a second program's. The fine mesh's own correction can be 0.6 eV (20 to 60%), so the other methods, which borrow it, aren't wholly independent. The cell's size wasn't tested. Relaxation volumes come from the coarse mesh, and were up to 12% off for five interstitials, and probably about 20% for copper's vacancy, though one doubtful test gave 50%.", "host": {"name": "NbSi₂", "structure": "CrSi₂ type", "space_group": "P6_222 (180)", "r²SCAN lattice constants, Å": [4.794, 4.794, 6.579], "r²SCAN bulk modulus, under a uniform stretch with no relaxation, GPa": 185, "supercell": "162 sites, about 13 Å or more from their images", "formation energy, eV per atom": {"r²SCAN": -0.53, "r²SCAN+rVV10": -0.56, "PBEsol": -0.66, "RPBE": -0.53}, "r²SCAN mean Bader charges, e": {"Nb": 0.88, "Si": -0.44}}, "forms": {"as an interstitial": {"solution energy, eV": {"from N₂ gas": {"static": {"r²SCAN": 1.48, "r²SCAN+rVV10": 1.39, "PBEsol": 1.4, "RPBE": 1.93}, "with zero-point energies": {"r²SCAN": 1.52, "r²SCAN+rVV10": 1.43, "PBEsol": 1.45, "RPBE": 1.97}}, "from NH₃, leaving H₂": {"static": {"r²SCAN": 2.47, "r²SCAN+rVV10": 2.38, "PBEsol": 2.63, "RPBE": 2.75}, "with zero-point energies": {"r²SCAN": 2.07, "r²SCAN+rVV10": 1.98, "PBEsol": 2.24, "RPBE": 2.36}}}, "agreement": "r²SCAN, r²SCAN+rVV10, PBEsol and RPBE put the static solution energy from N₂ gas from 1.39 to 1.93 eV, a spread of 36% of r²SCAN's value.", "log₁₀ of the solubility in this form": {"under N₂": {"100 °C": {"r²SCAN": -24.9, "r²SCAN+rVV10": -23.7, "PBEsol": -24.0, "RPBE": -31.1}, "400 °C": {"r²SCAN": -16.0, "r²SCAN+rVV10": -15.3, "PBEsol": -15.4, "RPBE": -19.4}, "800 °C": {"r²SCAN": -11.7, "r²SCAN+rVV10": -11.3, "PBEsol": -11.4, "RPBE": -13.9}}, "under NH₃ and H₂": {"100 °C": {"r²SCAN": -28.2, "r²SCAN+rVV10": -27.0, "PBEsol": -30.5, "RPBE": -32.2}, "400 °C": {"r²SCAN": -15.2, "r²SCAN+rVV10": -14.6, "PBEsol": -16.5, "RPBE": -17.4}, "800 °C": {"r²SCAN": -9.0, "r²SCAN+rVV10": -8.6, "PBEsol": -9.8, "RPBE": -10.4}}}, "r²SCAN's lowest form": {"form": "The guest lies 1.47 Å from the nearest site, which is one of Si.", "guest's nearest atoms' distances, Å": {"Si": [1.72, 1.72], "Nb": [2.04]}, "guest's Bader charge, e": -2.15, "guest's Bader volume, Å³": 11.1, "quanta of the guest's vibrations, meV": [49, 86, 100], "relaxation volume, Å³": 9.8, "strain energy of the fixed cell, eV": 0.02, "atoms around the guest (x y z from it, Å)": "Si -0.21 -1.61 0.59; Si 0.21 1.61 0.59; Nb 0.00 0.00 -2.04; Nb -2.34 -0.01 0.38; Nb 2.34 0.01 0.38; Si -1.26 -0.75 2.66; Si 1.26 0.75 2.66; Si 0.08 2.74 -1.85; Si -0.08 -2.74 -1.85; Si -2.33 -1.44 -1.85; Si 2.33 1.44 -1.85; Si 2.47 -1.43 -1.85; Si -2.47 1.43 -1.85"}}, "at the Nb vacancy": {"lone vacancy's formation energy, eV": {"r²SCAN": 3.98, "r²SCAN+rVV10": 4.06, "PBEsol": 3.86, "RPBE": 3.6}, "solution energy, with the making of the vacancy, eV": {"from N₂ gas": {"static": {"r²SCAN": 4.44, "r²SCAN+rVV10": 4.41, "PBEsol": 4.37, "RPBE": 4.58}, "with zero-point energies": {"r²SCAN": 4.46, "r²SCAN+rVV10": 4.43, "PBEsol": 4.39, "RPBE": 4.6}}, "from NH₃, leaving H₂": {"static": {"r²SCAN": 5.43, "r²SCAN+rVV10": 5.41, "PBEsol": 5.59, "RPBE": 5.4}, "with zero-point energies": {"r²SCAN": 5.01, "r²SCAN+rVV10": 4.99, "PBEsol": 5.18, "RPBE": 4.99}}}, "binding energy, eV": {"static": {"r²SCAN": 1.02, "r²SCAN+rVV10": 1.04, "PBEsol": 0.9, "RPBE": 0.95}, "with zero-point energies": {"r²SCAN": 1.04, "r²SCAN+rVV10": 1.06, "PBEsol": 0.92, "RPBE": 0.97}}, "agreement": "r²SCAN, r²SCAN+rVV10, PBEsol and RPBE put the static binding energy from 0.90 to 1.04 eV, a spread of 14% of r²SCAN's value.", "log₁₀ of the vacancies per host atom that would trap half of the guests": {"100 °C": {"r²SCAN": -14.6, "r²SCAN+rVV10": -14.9, "PBEsol": -13.0, "RPBE": -13.7}, "400 °C": {"r²SCAN": -8.4, "r²SCAN+rVV10": -8.6, "PBEsol": -7.5, "RPBE": -7.9}, "800 °C": {"r²SCAN": -5.6, "r²SCAN+rVV10": -5.7, "PBEsol": -5.0, "RPBE": -5.3}}, "in r²SCAN": {"form": "The guest lies 1.44 Å from the nearest site, which is one of Nb. Site with no atom of its own within 0.7 Å: Nb (1.4 Å from the guest).", "guest's nearest atoms' distances, Å": {"Si": [1.72, 1.72]}, "guest's Bader charge, e": -2.05, "guest's Bader volume, Å³": 13.7, "quanta of the guest's vibrations, meV": [37, 60, 96], "relaxation volume, Å³": 0.8, "strain energy of the fixed cell, eV": 0.0, "atoms around the guest (x y z from it, Å)": "Si 1.36 0.63 0.85; Si -1.36 -0.63 0.85; Nb -1.20 2.06 0.78; Nb 1.20 -2.06 0.78; Si -2.38 1.29 -1.45; Si 2.38 -1.29 -1.45; Si 2.41 1.28 -1.50; Si -2.41 -1.28 -1.50; Si -0.01 2.89 -1.46; Si 0.01 -2.89 -1.46; Si -1.26 0.67 3.00; Si 1.26 -0.67 3.00"}}, "at the Si vacancy": {"lone vacancy's formation energy, eV": {"r²SCAN": 2.42, "r²SCAN+rVV10": 2.56, "PBEsol": 2.78, "RPBE": 2.31}, "solution energy, with the making of the vacancy, eV": {"from N₂ gas": {"static": {"r²SCAN": 2.7, "r²SCAN+rVV10": 2.68, "PBEsol": 2.79, "RPBE": 2.99}, "with zero-point energies": {"r²SCAN": 2.71, "r²SCAN+rVV10": 2.69, "PBEsol": 2.81, "RPBE": 3.0}}, "from NH₃, leaving H₂": {"static": {"r²SCAN": 3.69, "r²SCAN+rVV10": 3.68, "PBEsol": 4.02, "RPBE": 3.81}, "with zero-point energies": {"r²SCAN": 3.26, "r²SCAN+rVV10": 3.25, "PBEsol": 3.6, "RPBE": 3.39}}}, "binding energy, eV": {"static": {"r²SCAN": 1.2, "r²SCAN+rVV10": 1.26, "PBEsol": 1.4, "RPBE": 1.25}, "with zero-point energies": {"r²SCAN": 1.23, "r²SCAN+rVV10": 1.29, "PBEsol": 1.43, "RPBE": 1.28}}, "agreement": "r²SCAN, r²SCAN+rVV10, PBEsol and RPBE put the static binding energy from 1.20 to 1.40 eV, a spread of 17% of r²SCAN's value.", "log₁₀ of the vacancies per host atom that would trap half of the guests": {"100 °C": {"r²SCAN": -17.2, "r²SCAN+rVV10": -18.0, "PBEsol": -19.8, "RPBE": -17.8}, "400 °C": {"r²SCAN": -9.9, "r²SCAN+rVV10": -10.3, "PBEsol": -11.3, "RPBE": -10.2}, "800 °C": {"r²SCAN": -6.5, "r²SCAN+rVV10": -6.8, "PBEsol": -7.4, "RPBE": -6.7}}, "in r²SCAN": {"form": "The guest lies 1.23 Å from the nearest site, which is one of Si. Site with no atom of its own within 0.7 Å: Si (1.2 Å from the guest).", "guest's nearest atoms' distances, Å": {"Si": [1.78], "Nb": [2.02, 2.27, 2.31]}, "guest's Bader charge, e": -1.72, "guest's Bader volume, Å³": 12.1, "quanta of the guest's vibrations, meV": [45, 58, 72], "relaxation volume, Å³": 1.4, "strain energy of the fixed cell, eV": 0.0, "atoms around the guest (x y z from it, Å)": "Si 0.14 1.74 0.36; Nb 0.01 0.18 -2.01; Nb -2.25 0.21 0.24; Nb 2.29 0.19 0.24; Si -1.20 -0.57 2.50; Si 1.25 0.97 2.51; Si -0.03 -2.54 -1.96; Si -2.31 -1.24 -1.98; Nb 1.22 -1.87 2.46; Si 2.48 -1.23 -1.99; Si -2.28 -2.53 0.20; Si 2.36 -2.53 0.20; Si 2.37 1.62 -1.99"}}}, "run_times": ["a perfect crystal, relaxed in r²SCAN in VASP, 4 runs (1 to 9 atoms): 56 to 686 s each on 32 vCPUs (AMD EPYC, Intel Xeon).", "a perfect crystal, relaxed in PBEsol in VASP, 3 runs (1 to 9 atoms): 35 to 513 s each on 32 vCPUs (AMD EPYC).", "a perfect crystal, relaxed in RPBE in VASP, 3 runs (1 to 9 atoms): 33 to 371 s each on 32 vCPUs (AMD EPYC, Intel Xeon).", "a perfect crystal, relaxed in r²SCAN+rVV10 in VASP, 3 runs (1 to 9 atoms): 77 to 641 s each on 32 vCPUs (AMD EPYC).", "a reference gas, relaxed in r²SCAN in VASP, with its vibrations, 3 runs (2 to 4 atoms): 197 to 542 s each on 16 vCPUs (AMD EPYC).", "a reference gas, relaxed in PBEsol in VASP, with its vibrations, 3 runs (2 to 4 atoms): 131 to 211 s each on 16 vCPUs (AMD EPYC).", "a reference gas, relaxed in RPBE in VASP, with its vibrations, 3 runs (2 to 4 atoms): 90 to 210 s each on 16 vCPUs (AMD EPYC).", "a reference gas, relaxed in r²SCAN+rVV10 in VASP, with its vibrations, 3 runs (2 to 4 atoms): 550 to 1,448 s each on 16 vCPUs (AMD EPYC).", "single points in r²SCAN and r²SCAN+rVV10 in VASP, with Bader charges by critic2, and r²SCAN's levels on the fine mesh, 12 runs (161 to 163 atoms): 4,396 to 17,468 s each on 32 vCPUs (AMD EPYC, Intel Xeon).", "a PBEsol single point in VASP, on the coarse mesh, 12 runs (161 to 163 atoms): 1,002 to 2,063 s each on 16 vCPUs (AMD EPYC, Intel Xeon).", "a RPBE single point in VASP, on the coarse mesh, 12 runs (161 to 163 atoms): 1,198 to 2,998 s each on 16 vCPUs (AMD EPYC, Intel Xeon).", "a search for forms and paths with the learned potential PET-OMat-S 1.0, which only proposes structures (163 atoms): 1,967 s on 8 vCPUs (AMD EPYC).", "a search for forms and paths with the learned potential PET-MAD-S 1.6, which only proposes structures (163 atoms): 3,587 s on 8 vCPUs (AMD EPYC).", "the choice of the next runs, with any further paths from the learned potential PET-OMat-S 1.0, 9 runs: 2 to 211 s each on 4 vCPUs (AMD EPYC, Intel Xeon).", "a r²SCAN single point in VASP, to screen a proposed structure, 56 runs (161 to 163 atoms): 998 to 4,489 s each on 16 vCPUs (AMD EPYC, Intel Xeon).", "a r²SCAN relaxation in VASP, with the guest's force constants, 11 runs (162 to 163 atoms): 4,193 to 11,157 s each on 32 vCPUs (AMD EPYC, Intel Xeon).", "a r²SCAN search for a saddle in VASP, with the guest's force constants and a descent to its ends, 10 runs (163 atoms): 7,193 to 19,748 s each on 32 vCPUs (AMD EPYC, Intel Xeon).", "a r²SCAN search for a saddle in VASP, from an elastic band, with the guest's force constants and a descent to its ends, 2 runs (163 atoms): 30,019 to 49,635 s each on 32 vCPUs (AMD EPYC, Intel Xeon).", "PBEsol single points in VASP, with and without spin, 4 runs (162 to 163 atoms): 2,707 to 3,596 s each on 16 vCPUs (AMD EPYC).", "a search for single sites' forms with the learned potential PET-MAD-S 1.6, which only proposes structures, 2 runs (161 atoms): 703 to 851 s each on 4 vCPUs (AMD EPYC).", "a search for single sites' forms with the learned potential PET-OMat-S 1.0, which only proposes structures, 2 runs (161 atoms): 468 to 599 s each on 4 vCPUs (AMD EPYC).", "a r²SCAN relaxation in VASP, 2 runs (161 atoms): 1,862 to 2,012 s each on 32 vCPUs (AMD EPYC).", "a search for the guest's forms at a vacancy with the learned potential PET-OMat-S 1.0, which only proposes structures, 4 runs (162 atoms): 141 to 377 s each on 8 vCPUs (AMD EPYC, Intel Xeon).", "a search for the guest's forms at a vacancy with the learned potential PET-MAD-S 1.6, which only proposes structures, 2 runs (162 atoms): 239 to 335 s each on 8 vCPUs (Intel Xeon)."]}